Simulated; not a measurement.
{"film": "amorphous In–Ga–Zn oxide (In:Ga:Zn = 2:2:1)", "defect": "one F in place of an O", "series": "F atoms in place of O in amorphous In–Ga–Zn oxide (In:Ga:Zn = 2:2:1), from site to site", "method": "Plane-wave PAW DFT in our DFT code, at the one k-point (¼, ¼, ¼) and at the film's own fixed lattice. r²SCAN found the structures, with the middle of a smooth cutoff at 330 eV in the searches and then at 540 eV. HSE06, DD-PBE0 and HISS are single points at those structures, at 510 eV. DD-PBE0 has 1/ε∞ = 0.278 of exact exchange, by the film's calculated ε∞, and HISS is a double range-separated hybrid. An even number of electrons was relaxed without spin, and then tested for a lower magnetic state in r²SCAN, but not in the hybrids. \"HSE06, relaxed\" is no single point, but has each structure converged again in HSE06. At each charge DFT relaxed starting structures about the site. Where a first round of those gave a form of the wanted sort, with an even number of electrons, a learned potential proposed more. The lowest form of that sort was taken, which needn't be the lowest in the cell. Where hops were searched, it then settled, step by step, into any lower minimum that it reaches with its charge kept, either over less than 0.2 eV or, if that minimum is no hop away, by a way no higher than its lowest hop. The film wasn't annealed about it. At +1 it's the ion F⁻ at the chosen O's site, or within 2.5 Å of it. At −1, r²SCAN searched for a form that traps two further electrons on metals, of which one lies within 4.2 Å of that site or of the ion. Where there is none, or the level (+1/−1) lies over the conduction edge, it's a shallow donor as far as this search shows, and any such trap is at most metastable. Its starts had the ion at or beside its site, so that form and level are for an ion that has had no time to diffuse away. Parting into a neutral vacancy and a distant ion is often lower, and is estimated apart, where both were calculated. That adds the vacancy's formation energy to that of the added ion that is its cell's lowest in r²SCAN, with no interaction or barrier. Charge 0 wasn't searched, since all three traps of one electron that we tested gave it to the band in a larger cell. A hop moves the defect by over 1.5 Å, or changes which anions are bonded to each other. It keeps its charge all the way, and in r²SCAN has a barrier back of at least 0.15 eV. Ways on which the charge leaves for a band weren't aimed at, and don't count. A move of under 2.5 Å counts only if the ion both loses a metal and gains one. Changing places with an O was hardly searched. A hop may only cross the void that it's in, and leaving that can take several times as much, so the lowest doesn't show how mobile it is. Its hops were aimed at places between the film's atoms. Most leave its own site vacant, though an O may move in. Those by way of a second vacancy, which may be far lower, weren't searched. A hop's barrier is r²SCAN's highest saddle over the start, with no zero-point energy or correction for images. Where it has several, those within 0.1 eV of that one were tested too, and some lower ones, as where its prefactor is large. Its rate adds the waiting time over any of them that lengthens the wait by a quarter or more in some method. An untested one may still be the slowest. A rate is along that one way, and counts no time in any minimum but the start. A hop's end may fall further. A single hop may be undone, so these aren't the activation energies of diffusion. Climbing-image nudged elastic bands (NEBs) ran towards the likeliest neighbouring minima. A saddle was sought at each hump, and any that converged was relaxed down both sides, until saddles, or NEBs with no hump, joined the two ends, or a few rounds had run. The lowest hops found are given, with each sort of end in turn. Rates are from harmonic transition-state theory with quantum modes and no thermal expansion, times Skodje and Truhlar's tunnelling factor for a parabolic barrier. A prefactor is one saddle's rate divided by exp(−barrier/kT), so it includes the zero-point energy, which the barrier leaves out. Every method's rate has r²SCAN's prefactor, in which any other mode within 15 cm⁻¹ of zero counts as 15. The modes are the whole cell's, at the lower cutoff. Structures and charges are r²SCAN's. A way that was still unjoined after a few rounds of NEBs was dropped, unless those put it under every joined hop, in which case more were run. In, Ga and Zn count as bonded to O, F or N within 2.65, 2.35 and 2.5 Å, and to Cl within 0.35 more. Two anions are bonded within 2.1 Å, or 2.3 with Cl. A metal's count of O leaves out an added O₂. Its bond to O is broken or made if it passes that length by 0.15 Å on both sides.", "film's_making": "The film is modelled by 8 cubic, periodic and stoichiometric cells of 168 atoms, with no surface and no hydrogen of their own. A learned potential cooled each from a melt, at 10 K/ps from 1,900 to 700 K, at no pressure. r²SCAN relaxed the cells to zero pressure, though a cube keeps a shear stress of about 1 GPa, and aged them: it put a vacancy (neutral, and +2) or a proton at each O, or a hydride beside each metal atom, relaxed, undid that and relaxed again, and kept any form that was over 0.04 eV lower with no O–O or metal–metal bond. A wider search can still find lower ones. A sputtered or ALD film isn't made so, and its structure may differ.", "known_errors": "At 14 sites of seven such defects in two compositions, r²SCAN's search was repeated with about twice the starts and paths. Two, of F and Cl in an O's place, found lower starts and hadn't ended. Of the others' 14 lowest barriers, eight stayed within 0.05 eV, and six fell, by 3 to 23%, so a lower hop is often missed. Converged again in cells four times as large, in r²SCAN at the lower cutoff, 13 barriers moved by 0.06 eV (root mean square; 4% of their mean), and one of them by about 20%. Another, which moves 26 atoms, didn't converge there. At the same structures, 94 r²SCAN barriers, none of them O₂'s, differed in VASP by 0.05 eV (root mean square; 4% of their mean), and the oxide ion's by 9%. Against the RPA at the same structures, 131 barriers of F, Cl, N₂ and the oxide ion differed by 8% in r²SCAN, 4% in HSE06, 5% in DD-PBE0 and 14% in HISS (root mean squares, over their mean of 1.3 eV). These defects' prefactors weren't tested, and nor was the harmonic approximation.", "lab_check": "We know of no measured barrier or rate that is surely this defect's, so these values are unchecked.", "cell": {"atoms": "In28 Ga28 Zn14 O98", "side_Å": 12.98, "film's_density_g/cm³": 5.88}, "site": "cell 8, site 84 (In3Zn), an O that was chosen at random, apart from its cell's others", "charges": [{"charge": "+1", "start": {"it_is": "a fluoride ion", "its_anions": [{"atom": "F", "its_metals_(and_how_many_O_each_has)": "In at 2.19 Å (4 O), In at 2.30 Å (4 O), In at 2.32 Å (5 O)", "Bader_charge_e": -0.81}]}, "search": "18 relaxations at neighbouring places, 10 NEBs and 11 saddles, some of which may be the same", "hops": [{"hop": "F moves to another place", "its_move_Å": 3.79, "its_metals": {"kept": "In", "lost": "In2", "gained": "In"}, "from_its_site_at_the_start_and_the_end_Å": [0.1, 3.8], "an_O_ends_within_1_Å_of_where_it_was": false, "saddles_on_the_way": 1, "film's_change": {"furthest_move": "F by 3.79 Å", "move_over_0.5_Å": "1 F and 1 O", "bonds_broken": "1 Zn–O", "bonds_made": "1 Zn–O"}, "saddle": {"its_unstable_mode_moves_most": "F", "its_anions": [{"atom": "F", "its_metals_(and_how_many_O_each_has)": "Ga at 2.09 Å (4 O), In at 2.17 Å (4 O)", "Bader_charge_e": -0.82}], "atoms_within_3.5_Å_of_the_moving_F_xyz": "F 0.00 0.00 0.00; Ga -1.45 0.31 1.47; In 0.07 -2.16 0.17; Ga -0.31 2.30 -0.76; O 1.55 -1.48 -1.20; O -1.86 1.63 0.15; O -1.76 -1.52 1.11; O 1.30 2.29 0.18; O 0.00 0.50 2.59; In 0.77 -0.17 -2.72; Zn 1.81 1.20 1.85; O -0.46 1.56 -2.42; Ga 3.16 -0.98 -0.40; O -2.76 -0.65 -1.89; Ga -3.03 1.04 -1.24", "imaginary_wavenumber_cm⁻¹": 61}, "end": {"it_is": "a fluoride ion", "its_anions": [{"atom": "F", "its_metals_(and_how_many_O_each_has)": "In at 2.11 Å (5 O), In at 2.20 Å (4 O)", "Bader_charge_e": -0.8}]}, "end_over_the_start_eV": {"r²SCAN": 0.82, "HSE06": 0.86, "DD-PBE0": 0.87, "HISS": 0.95, "HSE06, relaxed": 0.86}, "barrier_eV": {"r²SCAN": 1.11, "HSE06": 1.16, "DD-PBE0": 1.19, "HISS": 1.34, "HSE06, relaxed": 1.16}, "barrier's_range_across_methods": {"eV": 0.23, "percent_of_their_mean": 19}, "zero-point_change_eV": -0.03, "rates": {"100 °C": {"prefactor_THz": 9.8, "log10_of_the_rate_per_second": {"r²SCAN": -2.0, "HSE06": -2.7, "DD-PBE0": -3.1, "HISS": -5.2, "HSE06, relaxed": -2.7}, "range_in_decades": 3.1}, "250 °C": {"prefactor_THz": 8.3, "log10_of_the_rate_per_second": {"r²SCAN": 2.2, "HSE06": 1.7, "DD-PBE0": 1.4, "HISS": 0.0, "HSE06, relaxed": 1.7}, "range_in_decades": 2.2}, "400 °C": {"prefactor_THz": 7.8, "log10_of_the_rate_per_second": {"r²SCAN": 4.6, "HSE06": 4.2, "DD-PBE0": 4.0, "HISS": 2.8, "HSE06, relaxed": 4.2}, "range_in_decades": 1.7}}}], "barriers_of_the_other_hops_that_were_found,_in_r²SCAN_at_the_lower_cutoff_eV": [1.57, 1.73, 1.92, 2.19]}], "note_on_the_runs": "A run of rough relaxations has up to four, with the time of all and the steps of the longest.", "run_times": ["rough r²SCAN relaxations of a search, in our DFT code, 5 runs (168 atoms): 771 to 2,055 s each on 4 vCPUs (AMD EPYC, Intel Xeon).", "rough r²SCAN bands, with their saddles and descents, in our DFT code, 10 runs (168 atoms): 759 to 5,829 s each on 4 vCPUs (AMD EPYC, Intel Xeon).", "r²SCAN saddle search and single point, in our DFT code (168 atoms): 272 s on 8 vCPUs (AMD EPYC).", "single points in HSE06, DD-PBE0, HISS, with the search for lower states, in our DFT code, 2 runs (168 atoms): 60 to 61 s each on one H100.", "HSE06 saddle search and single point, in our DFT code (168 atoms): 35 s on one H100.", "r²SCAN relaxation and single point, in our DFT code (168 atoms): 532 s on 8 vCPUs (Intel Xeon).", "HSE06 relaxation and single point, in our DFT code (168 atoms): 31 s on one H100.", "the whole cell's rough r²SCAN force constants, by finite differences, in our DFT code, 2 runs (168 atoms): 225 to 238 s each on one H100."]}